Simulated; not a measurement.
{"solid": "Pt5P2", "about": "A crystal that was tested as a rival to conductors in their atomic layer deposition. It may be unstable, or no solid at these temperatures. It was relaxed from a database's structure, with no shaking. No other forms were searched, so this needn't be the lowest or the usual one.", "method": "Plane-wave PAW DFT, with no Hubbard U or spin–orbit coupling. rev-vdW-DF2 made the structures, and the other functionals are single points on those. Each energy had a search for lower electronic states, and is extrapolated to no smearing. optB88-vdW is close kin to rev-vdW-DF2, so their agreement shows little, and RPBE has no dispersion, which leaves layered and molecular crystals strained or unbound. Every functional's thermal terms come from rev-vdW-DF2's harmonic phonons (by phonopy), at a fixed volume, with no electronic, magnetic or configurational entropy. Melting, sublimation and other changes of phase are ignored.", "lab_check": "This sort of solid hasn't been checked against measurements here.", "formation_in_eV_an_atom": {"from": "solid Pt and black phosphorus", "static_energy": {"rev-vdW-DF2": -0.377, "r²SCAN+rVV10": -0.434, "optB88-vdW": -0.361, "RPBE": -0.392}, "agreement_on_that": "The methods agree on the sign, and range over 0.07 eV an atom, or 19% of their mean.", "enthalpy_at_298_K": {"rev-vdW-DF2": -0.376, "r²SCAN+rVV10": -0.433, "optB88-vdW": -0.36, "RPBE": -0.392}, "free_energy_at_200_°C": {"rev-vdW-DF2": -0.373, "r²SCAN+rVV10": -0.43, "optB88-vdW": -0.357, "RPBE": -0.388}, "free_energy_at_300_°C": {"rev-vdW-DF2": -0.372, "r²SCAN+rVV10": -0.429, "optB88-vdW": -0.356, "RPBE": -0.387}, "free_energy_at_400_°C": {"rev-vdW-DF2": -0.371, "r²SCAN+rVV10": -0.428, "optB88-vdW": -0.355, "RPBE": -0.386}}, "in_rev-vdW-DF2": {"space_group": "C2/c (15)", "volume_in_Å³_an_atom": 15.62, "shortest_distances_in_Å": {"Pt–Pt": 2.779, "P–Pt": 2.32}, "structure": {"cell": {"a_Å": 6.075, "b_Å": 6.075, "c_Å": 7.519, "alpha": 98.42, "beta": 98.42, "gamma": 53.041}, "fractional_positions": "P 0.4343 0.2480 0.7256; P 0.7520 0.5657 0.7744; P 0.5657 0.7520 0.2744; P 0.2480 0.4343 0.2256; Pt 0.8450 0.3925 0.4674; Pt 0.6075 0.1550 0.0326; Pt 0.9199 0.3681 0.0940; Pt 0.6319 0.0801 0.4060; Pt 0.0801 0.6319 0.9060; Pt 0.3681 0.9199 0.5940; Pt 0.3925 0.8450 0.9674; Pt 0.1550 0.6075 0.5326; Pt 0.1104 0.8896 0.2500; Pt 0.8896 0.1104 0.7500"}, "phonons": {"atoms_in_the_supercell": 42, "highest_in_cm⁻¹_with_no_LO–TO_splitting": 382, "zero_point_energy_in_eV_an_atom": 0.031, "entropy_at_298_K_in_J/K_a_mole_of_formula_units": 251.4}}, "run_times": ["rev-vdW-DF2 relaxation of a crystal (14 atoms): 16 s on 16 vCPUs (AMD EPYC).", "rev-vdW-DF2 single point, with a search for lower electronic states (14 atoms): 24 s on 16 vCPUs (AMD EPYC).", "r²SCAN+rVV10 single point, with a search for lower electronic states (14 atoms): 42 s on 16 vCPUs (AMD EPYC).", "optB88-vdW single point, with a search for lower electronic states (14 atoms): 24 s on 16 vCPUs (AMD EPYC).", "RPBE single point, with a search for lower electronic states (14 atoms): 24 s on 16 vCPUs (AMD EPYC).", "rev-vdW-DF2 forces for phonopy's finite displacements, in the DFT code (42 atoms): 531 s on 16 vCPUs (AMD EPYC)."]}